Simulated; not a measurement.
{"reaction": "SnCl2 + H2O2 → Sn(OOH)Cl + HCl", "what": "Protolysis in the gas: the OOH of H2O2 takes the place of Cl on Sn, and that leaves with its H.", "about": "One reaction of two uncharged molecules in the gas. The first is a precursor for atomic layer or chemical vapour deposition, a fragment of one or the product of its earlier exchanges, and the other a co-reactant, etchant, by-product or radical that it may meet. Such reactions run where doses overlap, and are only analogues of those on a surface. The reaction was listed by rule, so the same pair may react faster in another way, and its molecules may never have been made. Each is taken as a monomer, though some, such as BH3 and many of Al's, dimerise. Formulas show which atoms are joined, and no multiple bonds.", "method": {"program": "PySCF 2.15.1, in Gaussian basis sets with density fitting. Elements beyond Kr have scalar-relativistic core potentials, and lighter ones no relativity.", "search": "The learned potential OrbMol-v2 searched each molecule's shapes, conformers and spins. It sought the path from random guesses with the bonds half made, and by drawing the free molecules together, and followed each saddle down on both sides. Isomers of one complex are taken to interconvert freely.", "structures": "The lowest few forms of each molecule and the lowest path's saddles were relaxed in ωB97X-D3(BJ), in def2-TZVP with def2-SVP on C and H. So were that path's intermediates, and the reactants' complex and the deepest one where the potential binds them by over 34 kJ/mol, in one whole spin. That functional also gave the harmonic vibrations (by finite differences), the dipoles, the Mayer bond orders and the Hirshfeld charges, whose free atoms are spherical, spin-restricted Hartree–Fock ones.", "energies": "Single points on those structures in def2-TZVPD, with no counterpoise correction. ωB97M-V is the main method, and each molecule has the spin that is lowest in it. Open shells are unrestricted, and so is a singlet saddle, pair's complex or molecule with a partly filled d shell, where ωB97X-D3(BJ) finds that lower. Those states were tested for stability only in that functional, from which the others start. The d⁰ molecules of Cr, Ru and Os were tested too, unless a doubt says otherwise, but are taken as open shells only where all four functionals prefer that by 8 kJ/mol or more, since exact exchange favours it. Other singlet molecules are restricted and untested. r²SCAN has no exact exchange, and usually puts barriers too low. Spin–orbit coupling is left out, but for the levels of free O, OH and halogen atoms, which are from separate first-order PBE0 runs in our DFT code.", "CCSD(T)": "On restricted Hartree–Fock orbitals with a frozen core, in def2-TZVPP, plus MP2's change on going to def2-QZVPP. It isn't extrapolated to a complete basis. Transition metals' outer s and p shells, and the d shells of Ga to Br and In to I, are correlated in these valence bases with no counterpoise correction, which overbinds their saddles and complexes (by up to 26 kJ/mol, or 39%, in a few tests in MP2).", "thermal_terms": "Ideal gases at 1 bar, of rigid rotors with unscaled harmonic vibrations, each in one conformer. The entropy of modes under about 100 cm⁻¹ is damped by Grimme's formula. All the methods share these terms.", "rates": "Transition-state theory from the free reactants over each saddle, with Eckart's tunnelling. That is in series with their meeting, as hard spheres 5 Å across, and with the products' parting, by detailed balance with such a meeting (or for a single product, with its falling apart at kT/h). They're forward rates, in the limit of high pressure, with any complex in a steady state. An error of 10 kJ/mol changes one eightfold at 300 °C. The shared entropies' error can be tenfold too, and isn't in the spread."}, "known_errors": ["Against measurements on small molecules, ωB97M-V missed three of our five marks. Its reaction enthalpies are off by 7 kJ/mol on average (8%) in 27 cases with no transition metal, which passed, and by 20 (24%) in 14 with one, which missed. Its 16 rates of abstraction are off threefold on average, which passed. Its 12 other rates are off twentyfold, and their changes between like cases by 106%, which missed. The worst are its only two of transition metals: Ti(NMe2)4 with NH3 is ten million times too slow, for no known reason, and Fe(CO)4 with H2, which changes spin, 20,000 times too fast. Its 20 activation energies are off by 7 kJ/mol (42%), which missed. In that order CCSD(T), which lacks that Ti case, is off by 6%, 16%, elevenfold, eightfold and 21%. Four more cases have no calculated rate. Nearly all the rates are of silanes and germanes, and none is of Mo, W, Ru, Rh or Ir, nor of an exchange between centres, a silylation, an addition to an oxo or a transfer of O.", "In 47 random cases with a rate, most of them small, a separate search from other random starts gave one over ten times higher in 1 (2%), by 300,000 times, and over ten times lower in 2.", "DFT refines only the potential's lowest saddle for a stage, unless that fails. "], "molecules": {"SnCl2": {"spin": "singlet", "reacting_bonds": ["Sn–Cl 2.35 Å, order 1.01"], "charges_e": ["Sn +0.49"], "dipole_D": 3.31, "symmetry_number": 2}, "H2O2": {"spin": "singlet", "reacting_bonds": ["H–O 0.97 Å, order 0.98"], "dipole_D": 1.85, "symmetry_number": 2}, "Sn(OOH)Cl": {"spin": "singlet", "reacting_bonds": ["Sn–O 2.06 Å, order 0.69; summed over that group's 2 donor atoms, 1.04"], "charges_e": ["Sn +0.49"], "dipole_D": 2.14, "symmetry_number": 1}, "HCl": {"spin": "singlet", "reacting_bonds": ["H–Cl 1.28 Å, order 0.99"], "dipole_D": 1.26, "symmetry_number": 1}}, "reaction_enthalpy_at_298_K_kJ_mol": {"ωB97M-V": 47.2, "PW6B95-D3(BJ)": 50.9, "PBE0-D3(BJ)": 55.8, "r²SCAN-D4": 41.4, "CCSD(T)": 41.7, "range": "14.4 kJ/mol, 30% of their mean size", "signs": "agree"}, "of_which_zero_point_kJ_mol": -9.7, "reaction_entropy_at_298_K_J_mol_K": -17.7, "ωB97M-V_reaction_free_energy_at_1_bar_kJ_mol": {"100 °C": 53.8, "200 °C": 55.3, "300 °C": 56.7, "400 °C": 57.9}, "paths": [{"whole_spin": "singlet", "tries": 216, "path": "The lowest that one search found. A lower one may exist.", "another_search": "Those tries were in two searches, and the other's path is 1.6 powers of ten slower at 300 °C in ωB97M-V.", "stages": [{"no_barrier": "On the potential the free products can fall together into the reactants' complex with no barrier. ωB97X-D3(BJ) single points at 20 places on that approach, from +4 to -125 kJ/mol over those molecules in their lowest spins, show none over 4 kJ/mol, though one between two of them wouldn't show, and that functional and basis tend to bind more than ωB97M-V does."}], "lowest_complexes_found": [{"what": "the reactants' complex", "enthalpy_over_the_free_reactants_at_298_K_kJ_mol": {"ωB97M-V": -67.9, "PW6B95-D3(BJ)": -62.9, "PBE0-D3(BJ)": -66.8, "r²SCAN-D4": -71.7, "range": "8.8 kJ/mol, 13% of their mean size", "signs": "agree"}, "entropy_at_298_K_J_mol_K": -150.4, "parting": ["Sn–Cl 2.41 Å, order 0.85", "H–O 0.99 Å, order 0.93"], "forming": ["Sn–O 2.41 Å, order 0.28; summed over that group's 2 donor atoms, 0.30", "H–Cl 2.23 Å, order 0.10"], "charge_on_the_first_reactants_atoms_e": -0.1}]}], "rates": {"caution": "Some of these results are doubtful; see the notes after them.", "no_saddle": "The methods enter only by the reaction's free energy, so their agreement says nothing of the rate's error.", "°C": [100, 200, 300, 400], "log10_rate_constant_cm3_per_molecule_and_s": {"ωB97M-V": [-16.9, -15.5, -14.5, -13.8], "PW6B95-D3(BJ)": [-17.4, -15.9, -14.8, -14.0], "PBE0-D3(BJ)": [-18.1, -16.4, -15.3, -14.4], "r²SCAN-D4": [-16.1, -14.8, -13.9, -13.3], "CCSD(T)": [-16.2, -14.8, -14.0, -13.3], "range": [2.0, 1.6, 1.4, 1.1]}, "ωB97M-V_log10_chance_per_collision": [-7.5, -6.1, -5.2, -4.5], "ωB97M-V_limited_at_300_°C_by": "the products' parting, so this is only a ceiling, and the need to line up can make the real rate far lower", "notes_on_the_results": {"caution": ["The other search's path has a saddle, whose enthalpy in ωB97M-V is +29 kJ/mol over the free reactants, and gives a log10 rate constant of -16.1 at 300 °C. The path here may go through as narrow a pass, whose entropy its ceiling leaves out, so the real rate may be as low as that."]}}, "doubts": ["Some of these results are doubtful; see the notes after them."], "notes_on_the_results": {"doubts": ["The other search's path has a saddle, whose enthalpy in ωB97M-V is +29 kJ/mol over the free reactants, and gives a log10 rate constant of -16.1 at 300 °C. The path here may go through as narrow a pass, whose entropy its ceiling leaves out, so the real rate may be as low as that."]}, "run_times": ["search over shapes, conformers and spins, with the learned potential OrbMol-v2, 4 runs (2 to 5 atoms): 10 to 17 s each on 4 vCPUs (AMD EPYC).", "ωB97X-D3(BJ) relaxations and vibrations, and single points in four functionals, in PySCF, 3 runs (2 to 4 atoms): 8 to 57 s each on 4 vCPUs (AMD EPYC).", "ωB97X-D3(BJ) relaxations and vibrations, and single points in four functionals, in PySCF (5 atoms): 146 s on 8 vCPUs (Intel Xeon).", "search for a reaction's path, with the learned potential OrbMol-v2, 2 runs (7 atoms): 183 to 225 s each on 16 vCPUs (AMD EPYC).", "ωB97X-D3(BJ) saddle search and vibrations, and single points in four functionals, in PySCF (7 atoms): 919 s on 8 vCPUs (AMD EPYC).", "ωB97X-D3(BJ) relaxation of a complex, its vibrations, and single points in four functionals, in PySCF, 2 runs (7 atoms): 146 to 226 s each on 8 vCPUs (AMD EPYC).", "CCSD(T) in a triple-zeta basis, and MP2 in that and a quadruple-zeta one, in PySCF, 2 runs (5 to 7 atoms): 109 to 462 s each on 8 vCPUs (AMD EPYC, Intel Xeon).", "ωB97X-D3(BJ) single points along a path, in PySCF (7 atoms): 81 s on 8 vCPUs (AMD EPYC).", "CCSD(T) in a triple-zeta basis, and MP2 in that and a quadruple-zeta one, in PySCF, 3 runs (2 to 4 atoms): 4 to 56 s each on 4 vCPUs (AMD EPYC)."]}